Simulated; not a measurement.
{"material": "P4₂/mnm TiO₂(100) on Pa-3 ZnSe₂(100)", "family": "junctions of semiconductors and insulators", "design": {"substrate": "ZnSe2", "film": "TiO2", "fit": 1}, "method": "One abrupt interface between two stoichiometric slabs in vacuum, at 0 K, with the film strained to the substrate. Indices are on the axes of each space group's standard setting. Each crystal was relaxed beforehand in r²SCAN+rVV10 in VASP. The learned potential PET-MAD ranked its faces and endings, and with D3 chose the arrangement, and but for magnetic metals and some other magnets set the film's thinning and inner displacements and each slab's far face, which DFT holds as they are. r²SCAN+rVV10 in our DFT code (PAW, 480 eV, dipole correction) relaxed up to 6 Å on each side of the interface, and the same atoms of each slab alone, for up to three pairs of endings. The values are those of the pair with the highest work of separation less the cost of its two cuts, which is the potential's less what the bare slabs gain in DFT. Band edges are those of the unstrained bulk crystals in HSE06, plus any spin–orbit shift from r²SCAN in VASP, lined up by the atoms' potentials in each slab's middle, and followed to the interface along any field there.", "check_against_measurements": {"summary": "The valence offsets were compared with published measurements on 103 pairs, whatever face was measured, and the conduction offsets on 40, many of them derived from measured gaps. They were 0.91 and 0.93 eV off (root mean square). Half of the valence offsets were within 0.38 eV, but 19 missed by over 1 eV, and the worst by 3.9 eV. Sorted afterwards, those with a face that is said to be made neutral by a partly filled plane, or with a warning of a field, did no better than predicting no change, and those with a gap of over 6 eV were about 1.2 eV off. The work and the dipole are unchecked. About a fifth of the library was added after this comparison: most of its magnets, ordered alloys and semimetals, every crystal of over 24 atoms, and those with Pr, Nd or a noble gas.", "properties": {"valence offset": {"bar": "missed, with a mean error in a change of 0.92 eV, against a bar of 0.35 and 1.76 for predicting no change", "least_change_taken_as_resolved": "0.95 eV"}, "conduction offset": {"bar": "missed, with a mean error in a change of 0.70 eV, against a bar of 0.35 and 1.42 for predicting no change", "least_change_taken_as_resolved": "0.95 eV"}}}, "warnings": ["Nothing tests how far the two crystals would react in time, or whether this interface could be grown. Other faces, endings or oxygen contents can give very different values."], "substrate": {"formula": "ZnSe2", "space_group": "Pa-3", "lattice_lengths_A": [6.28, 6.28, 6.28], "face": "(100)", "cells_in_the_ending": 1, "outer_planes_before_relaxing": "Se₂, Zn₂ at 0.7 Å, Se₂ at 1.4 Å", "on_the_relaxed_bare_face": "each element's outermost atom lies at a depth of 0.0 Å for Se and 1.0 Å for Zn", "hse06_gap_eV": 1.65, "r2scan_rvv10_gap_without_spin_orbit_coupling_eV": 1.12, "spin_orbit_coupling_included": true, "bare_ionisation_energy_eV": 5.35, "bare_electron_affinity_eV": 3.7}, "film": {"formula": "TiO2", "space_group": "P4_2/mnm", "lattice_lengths_A": [4.587, 4.587, 2.957], "face": "(100)", "cells_in_the_ending": 1, "outer_planes_before_relaxing": "O, Ti at 0.9 Å, O at 1.8 Å, O at 2.3 Å", "on_the_relaxed_bare_face": "each element's outermost atom lies at a depth of 0.0 Å for O and 1.0 Å for Ti", "note": "The lattice lengths are the unstrained crystal's, and the bare levels the strained film's.", "hse06_gap_eV": 3.37, "r2scan_rvv10_gap_without_spin_orbit_coupling_eV": 2.21, "spin_orbit_coupling_included": false, "bare_ionisation_energy_eV": 8.32, "bare_electron_affinity_eV": 4.94}, "fit": "6 cells of TiO₂(100) on 2 of ZnSe₂(100), with [010] along [011], in 78.9 Å² and 240 atoms; the film is strained by +0.1% and −3.2% in the plane and +2.1% along its normal", "values": {"valence_offset_eV": -2.52, "conduction_offset_eV": -0.8, "work_of_separation_J_per_m2": 0.52, "shortest_distance_across_A": 2.12, "interface_dipole_eV": 0.44, "alignment": "staggered (type II), with the lower conduction edge in TiO₂ and the higher valence edge in ZnSe₂"}, "standard_errors": {}, "definitions": {"valence_offset_eV": "The film's valence edge less the substrate's.", "conduction_offset_eV": "The film's conduction edge less the substrate's.", "work_of_separation_J_per_m2": "The energy to part the interface into two relaxed slabs, with the film still strained.", "shortest_distance_across_A": "The shortest distance between an atom of the substrate and one of the film.", "interface_dipole_eV": "How far joining raises the film's levels against the substrate's, from where a common vacuum level puts them."}, "search": ["the learned potential PET-MAD, with D3's dispersion, relaxed 32 placings, and has a work of separation of 0.64 J/m² for this one", "ZnSe₂ ends, before relaxing and in one cell of its face, in Se₂, Zn₂ at 0.7 Å, Se₂ at 1.4 Å", "TiO₂ ends, before relaxing and in one cell of its face, in O, Ti at 0.9 Å, O at 1.8 Å, O at 2.3 Å"], "other_endings": [], "bonding": "shortest distance across 2.12 Å (O–Zn, the film's atom first); contacts within 1.17 times their covalent radii and 0.7 Å of both atoms' shortest: O–Zn 2.5 per nm² at 2.12–2.18 Å, Ti–Se 3.8 per nm² at 2.73–2.90 Å", "structure": {"cell_A": [[6.28, 6.28, 0.0], [-6.28, 6.28, 0.0], [0.0, 0.0, 57.6]], "symbols": "Se Se Zn Zn Se Se Se Se Zn Zn Se Se Se Se Zn Zn Se Se Se Se Zn Zn Se Se Se Se Zn Zn Se Se Se Se Zn Zn Se Se Se Se Zn Zn Se Se Se Se Zn Zn Se Se Se Se Zn Zn Se Se Se Se Zn Zn Se Se Se Se Zn Zn Se Se Se Se Zn Zn Se Se Se Se Zn Zn Se Se Se Se Zn Zn Se Se Se Se Zn Zn Se Se Se Se Zn Zn Se Se O Ti O O Ti O O Ti O O Ti O O Ti O O Ti O O Ti O O Ti O O Ti O O Ti O O Ti O O Ti O O Ti O O Ti O O Ti O O Ti O O Ti O O Ti O O Ti O O Ti O O Ti O O Ti O O Ti O O Ti O O Ti O O Ti O O Ti O O Ti O O Ti O O Ti O O Ti O O Ti O O Ti O O Ti O O Ti O O Ti O O Ti O O Ti O O Ti O O Ti O O Ti O O Ti O O Ti O O Ti O O Ti O O Ti O O Ti O O Ti O", "substrate_atoms": 96, "positions_from_the_learned_potential_A": [[3.84, 3.96, 7.28], [-0.7, 7.1, 7.28], [-0.21, 3.19, 8.25], [-2.92, 6.32, 8.24], [2.44, 2.52, 8.57], [0.7, 5.67, 8.57], [3.85, 5.58, 10.56], [-0.7, 8.72, 10.56], [-6.21, 6.25, 11.08], [3.08, 3.11, 11.07], [-3.83, 6.97, 11.86], [0.69, 3.83, 11.86], [3.82, 3.82, 13.61], [-0.68, 6.96, 13.61], [0.0, 3.14, 14.3], [-3.14, 6.28, 14.3], [2.46, 2.46, 14.98], [0.68, 5.6, 14.98], [3.82, 5.6, 16.75], [-0.68, 8.74, 16.75], [0.0, 0.0, 17.44], [3.14, 3.14, 17.44], [-3.82, 6.96, 18.12], [0.68, 3.82, 18.12], [3.82, 3.82, 19.89], [-0.68, 6.96, 19.89], [0.0, 3.14, 20.58], [-3.14, 6.28, 20.58], [2.46, 2.46, 21.26], [0.68, 5.6, 21.26], [3.82, 5.6, 23.03], [-0.68, 8.74, 23.03], [0.0, 0.0, 23.72], [3.14, 3.14, 23.72], [-3.82, 6.96, 24.4], [0.68, 3.82, 24.4], [3.8, 3.84, 26.15], [-0.65, 6.96, 26.13], [-0.01, 3.11, 26.9], [-3.12, 6.28, 26.82], [2.45, 2.45, 27.5], [0.69, 5.6, 27.52], [3.8, 5.69, 29.56], [-0.85, 8.79, 29.18], [-6.21, 6.22, 30.07], [3.08, 3.19, 30.12], [-3.72, 6.94, 30.53], [0.64, 3.8, 30.65], [-2.44, 3.96, 7.28], [-0.7, 0.82, 7.28], [-0.21, 9.47, 8.25], [3.36, 6.32, 8.24], [2.44, 8.8, 8.57], [-5.58, 5.67, 8.57], [-2.43, 5.58, 10.56], [-0.7, 2.44, 10.56], [0.07, 6.25, 11.08], [3.08, 9.39, 11.07], [2.45, 6.97, 11.86], [0.69, 10.11, 11.86], [-2.46, 3.82, 13.61], [5.6, 6.96, 13.61], [0.0, 9.42, 14.3], [3.14, 6.28, 14.3], [2.46, 8.74, 14.98], [0.68, 11.88, 14.98], [-2.46, 5.6, 16.75], [-0.68, 2.46, 16.75], [0.0, 6.28, 17.44], [-3.14, 3.14, 17.44], [2.46, 6.96, 18.12], [0.68, 10.1, 18.12], [-2.46, 3.82, 19.89], [5.6, 6.96, 19.89], [0.0, 9.42, 20.58], [3.14, 6.28, 20.58], [2.46, 8.74, 21.26], [0.68, 11.88, 21.26], [-2.46, 5.6, 23.03], [-0.68, 2.46, 23.03], [0.0, 6.28, 23.72], [-3.14, 3.14, 23.72], [2.46, 6.96, 24.4], [0.68, 10.1, 24.4], [-2.45, 3.82, 26.11], [5.58, 6.93, 26.17], [0.01, 9.43, 26.85], [3.17, 6.26, 26.99], [2.48, 8.77, 27.51], [0.69, 11.86, 27.52], [-2.33, 5.6, 29.22], [-0.68, 2.41, 29.26], [-0.01, 6.41, 30.0], [-3.08, 3.32, 30.01], [2.32, 7.33, 30.5], [0.52, 9.97, 30.65], [4.43, 5.77, 50.32], [-0.42, 11.38, 49.37], [-0.62, 0.71, 48.6], [-1.22, 10.59, 47.93], [3.27, 4.62, 47.09], [-5.69, 6.11, 46.22], [4.26, 5.59, 45.61], [-0.37, 11.44, 44.73], [5.5, 6.84, 43.84], [-1.3, 10.51, 43.27], [3.3, 4.63, 42.39], [-5.71, 6.09, 41.5], [4.23, 5.56, 40.93], [-0.37, 11.44, 40.05], [5.5, 6.84, 39.16], [-1.3, 10.51, 38.59], [3.3, 4.63, 37.71], [-5.69, 6.1, 36.8], [4.25, 5.56, 36.2], [-0.35, 11.43, 35.34], [5.58, 6.94, 34.57], [-1.12, 10.6, 33.82], [3.31, 4.6, 33.22], [-5.79, 6.28, 32.15], [1.29, 2.63, 50.32], [-3.56, 8.24, 49.37], [2.52, 3.85, 48.6], [-4.36, 7.45, 47.93], [0.13, 1.48, 47.09], [-2.55, 9.25, 46.22], [1.12, 2.46, 45.61], [-3.51, 8.3, 44.73], [2.36, 3.7, 43.84], [-4.44, 7.37, 43.27], [0.16, 1.49, 42.39], [-2.57, 9.22, 41.5], [1.09, 2.42, 40.93], [-3.51, 8.3, 40.05], [2.36, 3.7, 39.16], [-4.44, 7.37, 38.59], [0.16, 1.49, 37.71], [-2.55, 9.24, 36.8], [1.11, 2.43, 36.19], [-3.49, 8.26, 35.35], [2.46, 3.77, 34.56], [-4.3, 7.49, 33.77], [0.05, 1.48, 33.14], [-2.41, 9.48, 32.03], [0.24, 9.95, 50.32], [1.67, 9.29, 49.37], [-4.81, 4.9, 48.6], [0.88, 8.5, 47.93], [-0.92, 8.8, 47.09], [-3.6, 4.02, 46.22], [0.07, 9.78, 45.61], [1.73, 9.34, 44.73], [1.32, 11.03, 43.84], [0.79, 8.42, 43.27], [-0.89, 8.82, 42.39], [-3.62, 3.99, 41.5], [0.04, 9.75, 40.93], [1.73, 9.34, 40.05], [1.32, 11.03, 39.16], [0.79, 8.42, 38.59], [-0.89, 8.82, 37.71], [-3.61, 4.02, 36.79], [0.07, 9.78, 36.19], [1.71, 9.36, 35.32], [1.4, 11.11, 34.41], [0.92, 8.53, 33.76], [-0.88, 8.76, 32.93], [-3.31, 4.18, 31.98], [-2.9, 6.81, 50.32], [-1.47, 6.15, 49.37], [-1.67, 8.04, 48.6], [-2.26, 5.36, 47.93], [-4.06, 5.66, 47.09], [-0.46, 7.16, 46.22], [-3.07, 6.64, 45.61], [-1.41, 6.2, 44.73], [-1.82, 7.89, 43.84], [-2.35, 5.28, 43.27], [-4.03, 5.68, 42.39], [-0.48, 7.13, 41.5], [-3.1, 6.61, 40.93], [-1.41, 6.2, 40.05], [-1.82, 7.89, 39.16], [-2.35, 5.28, 38.59], [-4.03, 5.68, 37.71], [-0.47, 7.17, 36.8], [-3.06, 6.64, 36.19], [-1.38, 6.24, 35.32], [-1.73, 7.98, 34.41], [-2.26, 5.45, 33.81], [-4.02, 5.7, 32.98], [-0.33, 7.17, 32.03], [2.34, 7.86, 50.32], [3.76, 7.19, 49.37], [-2.72, 2.81, 48.6], [2.97, 6.4, 47.93], [1.18, 6.71, 47.09], [-1.51, 1.93, 46.22], [2.16, 7.69, 45.61], [3.82, 7.25, 44.73], [3.41, 8.94, 43.84], [2.89, 6.32, 43.27], [1.2, 6.73, 42.39], [-1.53, 1.9, 41.5], [2.14, 7.65, 40.93], [3.82, 7.25, 40.05], [3.41, 8.94, 39.16], [2.89, 6.32, 38.59], [1.2, 6.73, 37.71], [-1.52, 1.92, 36.82], [2.13, 7.69, 36.19], [3.79, 7.23, 35.43], [3.48, 9.03, 34.53], [3.06, 6.46, 33.84], [1.23, 6.67, 33.06], [-1.46, 2.04, 32.23], [-0.8, 4.72, 50.32], [0.62, 4.05, 49.37], [0.42, 5.95, 48.6], [-0.17, 3.26, 47.93], [-1.96, 3.57, 47.09], [1.63, 5.07, 46.22], [-0.98, 4.55, 45.61], [0.68, 4.11, 44.73], [0.27, 5.8, 43.84], [-0.25, 3.18, 43.27], [-1.94, 3.59, 42.39], [1.61, 5.04, 41.5], [-1.0, 4.51, 40.93], [0.68, 4.11, 40.05], [0.27, 5.8, 39.16], [-0.25, 3.18, 38.59], [-1.94, 3.59, 37.71], [1.63, 5.06, 36.81], [-1.0, 4.56, 36.2], [0.65, 4.1, 35.41], [0.36, 5.89, 34.51], [-0.13, 3.35, 33.86], [-1.95, 3.54, 33.14], [1.8, 5.09, 32.27]], "relaxed_positions_A": [[3.84, 3.96, 7.28], [-0.7, 7.1, 7.28], [-0.21, 3.19, 8.25], [-2.92, 6.32, 8.24], [2.44, 2.52, 8.57], [0.7, 5.67, 8.57], [3.85, 5.58, 10.56], [-0.7, 8.72, 10.56], [-6.21, 6.25, 11.08], [3.08, 3.11, 11.07], [-3.83, 6.97, 11.86], [0.69, 3.83, 11.86], [3.82, 3.82, 13.61], [-0.68, 6.96, 13.61], [0.0, 3.14, 14.3], [-3.14, 6.28, 14.3], [2.46, 2.46, 14.98], [0.68, 5.6, 14.98], [3.82, 5.6, 16.75], [-0.68, 8.74, 16.75], [0.0, 0.0, 17.44], [3.14, 3.14, 17.44], [-3.82, 6.96, 18.12], [0.68, 3.82, 18.12], [3.82, 3.82, 19.89], [-0.68, 6.96, 19.89], [0.0, 3.14, 20.58], [-3.14, 6.28, 20.58], [2.46, 2.46, 21.26], [0.68, 5.6, 21.26], [3.82, 5.6, 23.03], [-0.68, 8.74, 23.03], [0.0, 0.0, 23.72], [3.14, 3.14, 23.72], [-3.82, 6.96, 24.4], [0.68, 3.82, 24.4], [3.81, 3.82, 26.18], [-0.66, 6.95, 26.16], [0.02, 3.06, 26.87], [-3.13, 6.26, 26.82], [2.45, 2.43, 27.53], [0.74, 5.56, 27.49], [3.8, 5.64, 29.65], [-0.83, 8.76, 29.21], [-6.19, 6.15, 30.08], [3.07, 3.17, 30.12], [-3.68, 6.9, 30.58], [0.64, 3.72, 30.73], [-2.44, 3.96, 7.28], [-0.7, 0.82, 7.28], [-0.21, 9.47, 8.25], [3.36, 6.32, 8.24], [2.44, 8.8, 8.57], [-5.58, 5.67, 8.57], [-2.43, 5.58, 10.56], [-0.7, 2.44, 10.56], [0.07, 6.25, 11.08], [3.08, 9.39, 11.07], [2.45, 6.97, 11.86], [0.69, 10.11, 11.86], [-2.46, 3.82, 13.61], [5.6, 6.96, 13.61], [0.0, 9.42, 14.3], [3.14, 6.28, 14.3], [2.46, 8.74, 14.98], [0.68, 11.88, 14.98], [-2.46, 5.6, 16.75], [-0.68, 2.46, 16.75], [0.0, 6.28, 17.44], [-3.14, 3.14, 17.44], [2.46, 6.96, 18.12], [0.68, 10.1, 18.12], [-2.46, 3.82, 19.89], [5.6, 6.96, 19.89], [0.0, 9.42, 20.58], [3.14, 6.28, 20.58], [2.46, 8.74, 21.26], [0.68, 11.88, 21.26], [-2.46, 5.6, 23.03], [-0.68, 2.46, 23.03], [0.0, 6.28, 23.72], [-3.14, 3.14, 23.72], [2.46, 6.96, 24.4], [0.68, 10.1, 24.4], [-2.42, 3.82, 26.12], [5.59, 6.91, 26.19], [-0.03, 9.43, 26.83], [3.19, 6.24, 26.91], [2.46, 8.73, 27.44], [0.7, 11.83, 27.55], [-2.32, 5.53, 29.29], [-0.62, 2.34, 29.27], [0.07, 6.38, 29.79], [-3.05, 3.18, 29.72], [2.33, 7.32, 30.57], [0.55, 9.92, 30.71], [4.43, 5.82, 50.36], [-0.42, 11.43, 49.4], [-0.62, 0.76, 48.64], [-1.22, 10.64, 47.96], [3.27, 4.67, 47.12], [-5.69, 6.16, 46.25], [4.26, 5.64, 45.65], [-0.36, 11.49, 44.76], [5.51, 6.89, 43.88], [-1.3, 10.56, 43.31], [3.3, 4.68, 42.42], [-5.71, 6.13, 41.54], [4.23, 5.61, 40.96], [-0.36, 11.49, 40.08], [5.51, 6.89, 39.2], [-1.3, 10.56, 38.62], [3.3, 4.68, 37.74], [-5.7, 6.14, 36.88], [4.23, 5.61, 36.25], [-0.34, 11.48, 35.36], [5.58, 6.99, 34.62], [-1.14, 10.65, 33.88], [3.29, 4.63, 33.24], [-5.79, 6.3, 32.22], [1.29, 2.68, 50.36], [-3.56, 8.29, 49.4], [2.52, 3.9, 48.64], [-4.36, 7.5, 47.96], [0.13, 1.53, 47.12], [-2.55, 9.3, 46.25], [1.12, 2.5, 45.65], [-3.5, 8.35, 44.76], [2.37, 3.75, 43.88], [-4.44, 7.42, 43.31], [0.16, 1.54, 42.42], [-2.57, 9.27, 41.54], [1.09, 2.47, 40.96], [-3.5, 8.35, 40.08], [2.37, 3.75, 39.2], [-4.44, 7.42, 38.62], [0.16, 1.54, 37.74], [-2.56, 9.28, 36.87], [1.09, 2.46, 36.25], [-3.51, 8.3, 35.37], [2.46, 3.82, 34.62], [-4.32, 7.55, 33.83], [0.05, 1.53, 33.14], [-2.41, 9.5, 32.09], [0.25, 10.0, 50.36], [1.67, 9.34, 49.4], [-4.81, 4.95, 48.64], [0.88, 8.54, 47.96], [-0.92, 8.85, 47.12], [-3.6, 4.07, 46.25], [0.07, 9.83, 45.65], [1.73, 9.39, 44.76], [1.32, 11.08, 43.88], [0.8, 8.46, 43.31], [-0.89, 8.87, 42.42], [-3.62, 4.04, 41.54], [0.05, 9.8, 40.96], [1.73, 9.39, 40.08], [1.32, 11.08, 39.2], [0.8, 8.46, 38.62], [-0.89, 8.87, 37.74], [-3.62, 4.05, 36.87], [0.06, 9.81, 36.24], [1.69, 9.39, 35.36], [1.39, 11.15, 34.5], [0.92, 8.57, 33.83], [-0.88, 8.79, 32.97], [-3.41, 4.21, 32.13], [-2.89, 6.86, 50.36], [-1.47, 6.2, 49.4], [-1.67, 8.09, 48.64], [-2.26, 5.4, 47.96], [-4.06, 5.71, 47.12], [-0.46, 7.21, 46.25], [-3.07, 6.69, 45.65], [-1.41, 6.25, 44.76], [-1.82, 7.94, 43.88], [-2.34, 5.32, 43.31], [-4.03, 5.73, 42.42], [-0.48, 7.18, 41.54], [-3.09, 6.66, 40.96], [-1.41, 6.25, 40.08], [-1.82, 7.94, 39.2], [-2.34, 5.32, 38.62], [-4.03, 5.73, 37.74], [-0.48, 7.2, 36.87], [-3.08, 6.67, 36.24], [-1.39, 6.29, 35.35], [-1.74, 8.03, 34.5], [-2.26, 5.49, 33.86], [-4.04, 5.72, 33.02], [-0.36, 7.21, 32.16], [2.34, 7.91, 50.36], [3.77, 7.24, 49.4], [-2.72, 2.86, 48.64], [2.97, 6.45, 47.96], [1.18, 6.76, 47.12], [-1.5, 1.98, 46.25], [2.16, 7.74, 45.65], [3.82, 7.3, 44.76], [3.41, 8.99, 43.88], [2.89, 6.37, 43.31], [1.21, 6.78, 42.42], [-1.52, 1.95, 41.54], [2.14, 7.7, 40.96], [3.82, 7.3, 40.08], [3.41, 8.99, 39.2], [2.89, 6.37, 38.62], [1.21, 6.78, 37.74], [-1.53, 1.96, 36.88], [2.12, 7.71, 36.24], [3.8, 7.27, 35.44], [3.47, 9.07, 34.6], [3.05, 6.49, 33.88], [1.21, 6.7, 33.09], [-1.49, 2.07, 32.29], [-0.8, 4.77, 50.36], [0.63, 4.1, 49.4], [0.42, 6.0, 48.64], [-0.17, 3.31, 47.96], [-1.96, 3.62, 47.12], [1.64, 5.12, 46.25], [-0.98, 4.6, 45.65], [0.68, 4.16, 44.76], [0.27, 5.85, 43.88], [-0.25, 3.23, 43.31], [-1.93, 3.64, 42.42], [1.62, 5.09, 41.54], [-1.0, 4.56, 40.96], [0.68, 4.16, 40.08], [0.27, 5.85, 39.2], [-0.25, 3.23, 38.62], [-1.93, 3.64, 37.74], [1.61, 5.1, 36.88], [-1.01, 4.59, 36.26], [0.64, 4.14, 35.44], [0.36, 5.93, 34.58], [-0.16, 3.4, 33.92], [-1.99, 3.58, 33.18], [1.75, 5.11, 32.34]], "largest_force_eV_per_A": 0.056}, "run_times": ["structure search with the learned potential PET-MAD and D3 (240 atoms): 667 s on 16 vCPUs (AMD EPYC).", "r²SCAN+rVV10 potentials and edges of a bulk crystal in our DFT code, 2 runs (6 to 12 atoms): 4 s each on 16 vCPUs (AMD EPYC).", "HSE06 band edges of a bulk crystal in our DFT code, 2 runs (6 to 12 atoms): 6 to 35 s each on 16 vCPUs (AMD EPYC, Intel Xeon).", "r²SCAN+rVV10 relaxation of a slab in our DFT code, 3 runs (96 to 240 atoms): 69 to 1,012 s each on 16 vCPUs (AMD EPYC, Intel Xeon).", "r²SCAN+rVV10 single point of a slab in our DFT code (240 atoms): 560 s on 60 vCPUs (Intel Xeon).", "r²SCAN+rVV10 single point of a slab in our DFT code, 2 runs (96 to 144 atoms): 164 to 165 s each on 16 vCPUs (AMD EPYC, Intel Xeon)."]}